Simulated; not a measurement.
{"formula": "PbBiF7", "space_group": "P2_1", "property": "band gap", "method": {"name": "HSE06, without phonons or spin–orbit coupling, but for the values that name the coupling", "program": "dft", "known_error": "In our tests on 150 semiconductors to which it gave 1 to 4 eV, HSE06 missed the measured gap by 0.3 eV on average, and was up to about 1 eV too narrow in ionic ones."}, "notes": ["HSE06's band edges were sought on its k-mesh, at points where the ground state's bands lie at or near their edges, and where its own levels pointed to a narrower gap. So a place that symmetry doesn't fix is usually taken from those bands, and is only rough.", "The change that spin–orbit coupling makes to the gap is from HSE06 made self-consistent with it.", "In our tests on 16 gaps under 4 eV, HSE06 with the coupling was 0.2 eV narrower than measured on average, and it can be 1 eV narrower in an ionic crystal.", "Coordinates of k are in the reciprocal axes of the conventional cell."], "caution": "The crystal's structure or ground state is in some doubt; see the notes after the results.", "structure": {"cell": {"a": 6.22, "b": 5.734, "c": 8.472, "beta": 101.46}, "sites": [["Pb", "2a", 0.196, 0, 0.2753], ["Bi", "2a", 0.3389, 0.9874, 0.8171], ["F", "2a", 0.01, 0.2127, 0.7351], ["F", "2a", 0.0852, 0.6985, 0.7289], ["F", "2a", 0.132, 0.9952, 0.0238], ["F", "2a", 0.2528, 0.9922, 0.5223], ["F", "2a", 0.3636, 0.3175, 0.274], ["F", "2a", 0.4836, 0.8147, 0.2852], ["F", "2a", 0.4535, 0.6761, 0.9731]], "relaxed_in": "r²SCAN", "starting_structure": "a guess, made by putting other elements into another crystal's structure, and relaxing or resizing it with learned potentials"}, "values": {"band_gap_eV": 3.19, "gap_type": "indirect", "valence_top_at": "Γ", "conduction_bottom_at": "zone-boundary point k = (0.5, 0, −0.5)", "least_direct_gap_eV": 3.59, "least_direct_gap_at": "near k = (0.37, 0, −0.27)", "band_gap_with_spin_orbit_eV": 3.1, "least_direct_gap_with_spin_orbit_eV": 3.43}, "ground_state": {"method": "r²SCAN", "program": "dft", "energy_above_hull_meV_per_atom": 0, "band_gap_eV": 2.38, "band_gap_with_spin_orbit_eV": 2.31, "magnetic_order": "none"}, "notes_on_the_results": {"notes": ["The remaining notes are on the crystal's structure and ground state.", "Learned potentials relaxed some other structures of this formula and put them higher, and DFT didn't calculate them, so one may still be lower."]}, "run_times": {"this_property": ["HSE06 single point with band energies, 2 runs (18 atoms, bands at 2 k-points): 22 s (12 k-points) and 28 s (32 k-points) on 16 vCPUs (Intel Xeon).", "HSE06+SOC single point with band energies (18 atoms, 12 k-points, bands at 2 k-points): 3.8 min on 16 vCPUs (AMD EPYC).", "Together these used 74 vCPU-minutes."]}}